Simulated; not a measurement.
{"series": "Pairs of N on a site of O with a defect on a site of La in rhombohedral LaAlO3, at the charge +2", "what_changes": "the partner", "about": "These values are gathered from the members' own records, and the series may have further members that aren't given here. A pair of members is compared in the methods that have both. The methods disagree on it if two put it in opposite orders, each by more than any stated margin, and it's otherwise too close to tell if one is within that margin. Signs are counted likewise. A percentage is null where the mean size is within the margin. Agreement between methods doesn't show that they're right.", "quantities": [{"quantity": "the relaxation volume with the Fermi level tied to the conduction band's edge, in Å³", "methods_and_checks": ["Plane-wave PAW DFT, from supercells' stresses, with each method on its own lattice. Against measurements, and as a share of their mean size, HSE06 missed the volumes of 12 dopants in Si, Ge, GaAs and diamond by 20% on average, the pressure shifts of 16 levels in Si, Ge, GaAs and InP by 19%, and the traceless dipoles of 6 defects in Si and diamond by 26%, with every clear sign right. Most of those levels' shifts are largely the band's own. No other host was checked, and so no oxide or nitride."], "members": [{"member": "Ca on a site of La", "HSE06": 4.1, "DD-r²SCAN": 3.5, "r²SCAN": 4.5}, {"member": "a vacancy of La", "HSE06": 4.0, "DD-r²SCAN": 3.9, "r²SCAN": 4.3}], "agreement": {"margin": 0.7, "all methods": {"on_each_member's_sign": {"agree": 2, "disagree": 0}, "on_each_pair's_order": {"agree": 0, "disagree": 0, "too_close_to_tell": 1}}, "DD-r²SCAN against HSE06": {"on_each_member's_sign": {"agree": 2, "disagree": 0}, "on_each_pair's_order": {"agree": 0, "disagree": 0, "too_close_to_tell": 1}, "mean_difference": -0.35, "mean_absolute_difference_as_percent_of_the_mean_size": 8.6, "mean_absolute_difference_in_changes_between_members_as_percent_of_their_mean_size": null}, "r²SCAN against HSE06": {"on_each_member's_sign": {"agree": 2, "disagree": 0}, "on_each_pair's_order": {"agree": 0, "disagree": 0, "too_close_to_tell": 1}, "mean_difference": 0.35, "mean_absolute_difference_as_percent_of_the_mean_size": 8.6, "mean_absolute_difference_in_changes_between_members_as_percent_of_their_mean_size": null}}}]}